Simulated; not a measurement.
{"material": "Pbam Ru₅Si₃(110) on Pnma MoO₃(100)", "family": "metals on semiconductors and insulators", "design": {"substrate": "MoO3", "film": "Ru5Si3", "fit": 1}, "method": "One abrupt interface between two stoichiometric slabs in vacuum, at 0 K, with the film strained to the substrate. Indices are on the axes of each space group's standard setting. Each crystal was relaxed beforehand in r²SCAN+rVV10 in VASP. The learned potential PET-MAD ranked its faces and endings, and with D3 chose the arrangement, and but for magnetic metals and some other magnets set the film's thinning and inner displacements and each slab's far face, which DFT holds as they are. r²SCAN+rVV10 in our DFT code (PAW, 480 eV, dipole correction) relaxed up to 6 Å on each side of the interface, and the same atoms of each slab alone, for up to three pairs of endings. The values are those of the pair with the highest work of separation less the cost of its two cuts, which is the potential's less what the bare slabs gain in DFT. Band edges are those of the unstrained bulk crystals in HSE06, plus any spin–orbit shift from r²SCAN in VASP, lined up by the atoms' potentials in each slab's middle, and followed to the interface along any field there.", "check_against_measurements": {"summary": "The barriers were compared with published measurements on 249 pairs, whatever face was measured and with a pair's two barriers related by its measured gap, and were 0.45 eV off for electrons and 0.53 for holes (root mean square), with the largest misses on wide gaps. Their differences between two substrates under one metal beat predicting none, though for electrons only narrowly without the gaps of over 5 eV, but those between two metals on one substrate didn't: they were 0.44 eV off against 0.38, though 70% of those measured at 0.2 eV or more had the right sign. The works were compared with those of 62 pairs, mostly from liquid drops on ceramics or glass and then raised by 28% (the median by which the solid metals' calculated surface energies exceed their liquids' measured surface tensions), and were 0.76 J/m² too high on average, most of all on nitrides, SiC and diamond, and their differences were worse than predicting none (1.04 against 0.54 J/m²). The dipole is unchecked. Where two metals' barriers were calculated to differ by 0.65 eV or more, the measured difference was typically a third of that, so a ranking of metals is the calculation's, and may not hold in real contacts. The 25 electron barriers that were calculated at 0.6 eV or less, with 1.5 eV or more for holes, were 0.5 eV too low on average. About a fifth of the library was added after this comparison: most of its magnets, ordered alloys and semimetals, every crystal of over 24 atoms, and those with Pr, Nd or a noble gas. Eleven electron barriers with those metals, seven of them Cr's, were then 0.77 eV off, or 0.43 without Cr on BN, which was 2.2 eV too low. Three more were stopped unfinished.", "properties": {"electron barrier": {"bar": "missed, with an error in a change of substrate of 0.63 eV, against a bar of 0.40 and 1.31 for predicting no change", "least_change_taken_as_resolved": "0.65 eV"}, "hole barrier": {"bar": "missed, with an error in a change of substrate of 0.80 eV, against a bar of 0.40 and 1.71 for predicting no change", "least_change_taken_as_resolved": "0.8 eV"}}, "failed": {"a barrier's change between two metals on one substrate": "an error of 0.44 eV, against a bar of 0.40 and 0.38 for predicting no change", "work of separation": "an error in a change of 1.04 J/m², against a bar of 0.45 and 0.54 for predicting no change"}}, "known_limit": "Against measurements of liquid metals on crystals with a gap, this method's works of separation did worse than predicting no change. They are those of ideal, clean faces, and can be many times the measured ones, above all on diamond, SiC and nitrides.", "warnings": ["Nothing tests how far the two crystals would react in time, or whether this interface could be grown. Other faces, endings or oxygen contents can give very different values."], "caution": "Some of these results are doubtful; see the notes after them.", "substrate": {"formula": "MoO3", "space_group": "Pnma", "lattice_lengths_A": [13.616, 3.687, 3.901], "face": "(100)", "cells_in_the_ending": 1, "outer_planes_before_relaxing": "O, MoO at 1.8 Å, O at 2.2 Å", "on_the_relaxed_bare_face": "each element's outermost atom lies at a depth of 0.0 Å for O and 1.7 Å for Mo", "hse06_gap_eV": 3.2, "r2scan_rvv10_gap_without_spin_orbit_coupling_eV": 2.25, "spin_orbit_coupling_included": true, "bare_ionisation_energy_eV": 9.57, "bare_electron_affinity_eV": 6.37}, "film": {"formula": "Ru5Si3", "space_group": "Pbam", "lattice_lengths_A": [5.232, 9.775, 4.016], "face": "(110)", "cells_in_the_ending": 1, "outer_planes_before_relaxing": "Ru, Ru₂Si₂ at 0.5 Å, Ru at 1.1 Å, RuSi at 1.7 Å", "on_the_relaxed_bare_face": "each element's outermost atom lies at a depth of 0.0 Å for Ru and 0.4 Å for Si", "note": "The lattice lengths are the unstrained crystal's, and the bare levels the strained film's.", "bare_work_function_eV": 4.69}, "fit": "1 cell of Ru₅Si₃(110) on 3 of MoO₃(100), with [001] along [001], in 43.2 Å² and 120 atoms; the film is strained by −0.2% and −2.9% in the plane and +2.1% along its normal", "values": {"electron_barrier_eV": 0.27, "hole_barrier_eV": 2.93, "work_of_separation_J_per_m2": 1.58, "shortest_distance_across_A": 1.96, "interface_dipole_eV": -1.95}, "standard_errors": {"electron_barrier_eV": 0.2, "hole_barrier_eV": 0.2, "interface_dipole_eV": 0.2}, "definitions": {"electron_barrier_eV": "The substrate's conduction edge less the Fermi level.", "hole_barrier_eV": "The Fermi level less the substrate's valence edge.", "work_of_separation_J_per_m2": "The energy to part the interface into two relaxed slabs, with the film still strained.", "shortest_distance_across_A": "The shortest distance between an atom of the substrate and one of the film.", "interface_dipole_eV": "How far joining raises the film's levels against the substrate's, from where a common vacuum level puts them.", "standard_errors": "Rough allowances for tied endings, a field in a slab, charge in r²SCAN's bands or a semimetal's gap on the k-mesh. They aren't statistical, and leave out the method's own error."}, "search": ["the learned potential PET-MAD, with D3's dispersion, relaxed 48 placings of 3 pairs of endings, and has a work of separation of 1.63 J/m² for this one", "MoO₃ ends, before relaxing and in one cell of its face, in O, MoO at 1.8 Å, O at 2.2 Å", "Ru₅Si₃ ends, before relaxing and in one cell of its face, in Ru, Ru₂Si₂ at 0.5 Å, Ru at 1.1 Å, RuSi at 1.7 Å"], "other_endings": ["in the same DFT with Ru₅Si₃ ending in Ru₂, RuSi₂ at 0.4 Å, Ru at 0.6 Å, RuSi at 1.5 Å, which ranks 0.16 J/m² behind: electron barrier 0.26 eV, hole barrier 2.95 eV, dipole −1.80 eV and work of separation 1.32 J/m², with a bare work function of 4.82 eV for Ru₅Si₃ and Si–O nearest across (its joined cell's furthest atom, of O, moved 0.49 Å; less sure, for charge in r²SCAN's own bands)", "in the same DFT with Ru₅Si₃ ending in RuSi, Ru at 0.7 Å, Ru₂Si₂ at 1.2 Å, Ru at 1.8 Å, which ranks 0.32 J/m² behind: electron barrier 0.28 eV, hole barrier 2.93 eV, dipole −1.85 eV and work of separation 1.14 J/m², with a bare work function of 4.80 eV for Ru₅Si₃ and Ru–O nearest across (its joined cell's furthest atom, of Si, moved 0.33 Å; less sure, for charge in r²SCAN's own bands)"], "bonding": "shortest distance across 1.96 Å (Ru–O, the film's atom first); contacts within 1.17 times their covalent radii and 0.7 Å of both atoms' shortest: Ru–O 9.3 per nm² at 1.96–2.09 Å", "structure": {"cell_A": [[0.0, 3.901, 0.0], [-11.061, 0.0, 0.0], [0.0, 0.0, 48.0]], "symbols": "O Mo O O O O Mo O O Mo O O O O Mo O O Mo O O O O Mo O O Mo O O O O Mo O O Mo O O O O Mo O O Mo O O O O Mo O O Mo O O O O Mo O O Mo O O O O Mo O O Mo O O O O Mo O Ru Si Ru Ru Si Si Ru Ru Si Ru Ru Si Ru Ru Si Ru Ru Si Ru Ru Si Si Ru Ru Si Ru Ru Si Ru Ru Si Ru Ru Si Ru Ru Si Si Ru Ru Si Ru Ru Si Ru Ru Si Ru", "substrate_atoms": 72, "positions_from_the_learned_potential_A": [[-6.45, 0.11, 6.85], [-6.45, 0.28, 8.51], [-6.46, 2.02, 8.72], [-4.61, 3.89, 9.05], [-6.46, 0.0, 10.89], [-4.61, 1.88, 11.19], [-4.61, 3.61, 11.41], [-4.61, 3.77, 13.08], [-6.45, 1.82, 13.67], [-6.45, 1.65, 15.34], [-6.45, 3.82, 15.56], [-4.61, 1.95, 15.87], [-6.45, 1.95, 17.69], [-4.61, 0.08, 18.0], [-4.61, 2.25, 18.22], [-4.61, 2.08, 19.89], [-6.45, 0.13, 20.48], [-6.47, 0.3, 22.14], [-6.48, 2.04, 22.37], [-4.61, 0.02, 22.67], [-6.42, 0.02, 24.5], [-4.58, 1.86, 24.7], [-4.59, 3.58, 24.81], [-4.44, 3.81, 26.52], [-2.77, 0.11, 6.85], [-2.77, 0.28, 8.51], [-2.77, 2.02, 8.72], [-0.93, 3.89, 9.05], [-2.77, 0.0, 10.89], [-0.93, 1.88, 11.19], [-0.92, 3.61, 11.41], [-0.92, 3.77, 13.08], [-2.77, 1.82, 13.67], [-2.77, 1.65, 15.34], [-2.77, 3.82, 15.56], [-0.92, 1.95, 15.87], [-2.77, 1.95, 17.69], [-0.92, 0.08, 18.0], [-0.92, 2.25, 18.22], [-0.92, 2.08, 19.89], [-2.77, 0.13, 20.48], [-2.74, 0.33, 22.13], [-2.75, 2.06, 22.35], [-0.9, 0.02, 22.71], [-2.74, 0.04, 24.38], [-0.95, 1.91, 24.89], [-0.95, 3.65, 25.02], [-1.17, 3.84, 26.74], [-10.14, 0.11, 6.85], [-10.14, 0.28, 8.51], [-10.14, 2.02, 8.72], [-8.3, 3.89, 9.05], [-10.14, 0.0, 10.89], [-8.3, 1.88, 11.19], [-8.3, 3.61, 11.41], [-8.3, 3.77, 13.08], [-10.14, 1.82, 13.67], [-10.14, 1.65, 15.34], [-10.14, 3.82, 15.56], [-8.3, 1.95, 15.87], [-10.14, 1.95, 17.69], [-8.3, 0.08, 18.0], [-8.3, 2.25, 18.22], [-8.3, 2.08, 19.89], [-10.14, 0.13, 20.48], [-10.14, 0.3, 22.14], [-10.11, 2.04, 22.38], [-8.3, 0.02, 22.84], [-10.2, 0.04, 24.53], [-8.26, 1.94, 24.98], [-8.3, 3.71, 25.01], [-8.96, 3.89, 26.76], [-4.63, 1.94, 41.15], [-2.21, 1.94, 40.86], [-6.27, 3.89, 40.33], [-8.06, 1.94, 40.18], [-3.9, 3.89, 39.95], [-9.49, 3.89, 40.1], [-10.83, 1.94, 39.77], [-1.53, 3.89, 39.68], [-5.95, 1.94, 38.92], [-3.38, 1.94, 38.67], [-7.88, 3.89, 38.27], [-1.07, 1.94, 37.68], [-10.64, 3.89, 37.73], [-5.14, 3.89, 37.71], [-9.15, 1.94, 37.7], [-2.38, 3.89, 37.15], [-6.89, 1.94, 36.67], [-4.3, 1.95, 36.41], [-8.67, 3.87, 35.72], [-10.53, 1.93, 35.66], [-6.35, 3.89, 35.38], [-0.82, 3.89, 35.38], [-2.17, 1.95, 35.11], [-4.02, 0.01, 35.05], [-8.48, 1.93, 34.27], [-5.84, 1.94, 34.09], [-10.31, 3.9, 33.59], [-3.57, 1.95, 33.12], [-2.05, 3.9, 33.0], [-7.57, 3.89, 33.05], [-0.55, 1.95, 33.01], [-4.83, 3.9, 32.49], [-9.34, 1.94, 32.01], [-6.76, 1.94, 31.82], [-0.05, 3.9, 31.03], [-1.87, 1.94, 30.9], [-8.77, 3.89, 30.81], [-3.22, 3.9, 30.67], [-4.62, 1.95, 30.54], [-6.45, 3.9, 30.39], [-10.94, 1.95, 29.51], [-8.28, 1.95, 29.45], [-1.56, 3.89, 28.76], [-6.07, 1.93, 28.59], [-4.51, 3.9, 28.49], [-9.86, 0.0, 28.61], [-3.01, 1.94, 28.72], [-7.34, 3.88, 27.82]], "relaxed_positions_A": [[-6.45, 0.11, 6.85], [-6.45, 0.28, 8.51], [-6.46, 2.02, 8.72], [-4.61, 3.89, 9.05], [-6.46, 0.0, 10.89], [-4.61, 1.88, 11.19], [-4.61, 3.61, 11.41], [-4.61, 3.77, 13.08], [-6.45, 1.82, 13.67], [-6.45, 1.65, 15.34], [-6.45, 3.82, 15.56], [-4.61, 1.95, 15.87], [-6.45, 1.95, 17.69], [-4.61, 0.08, 18.0], [-4.61, 2.25, 18.22], [-4.61, 2.08, 19.89], [-6.45, 0.13, 20.48], [-6.47, 0.29, 22.15], [-6.48, 2.04, 22.36], [-4.61, 0.03, 22.67], [-6.42, 0.03, 24.52], [-4.57, 1.86, 24.7], [-4.59, 3.59, 24.82], [-4.48, 3.8, 26.53], [-2.77, 0.11, 6.85], [-2.77, 0.28, 8.51], [-2.77, 2.02, 8.72], [-0.93, 3.89, 9.05], [-2.77, 0.0, 10.89], [-0.93, 1.88, 11.19], [-0.92, 3.61, 11.41], [-0.92, 3.77, 13.08], [-2.77, 1.82, 13.67], [-2.77, 1.65, 15.34], [-2.77, 3.82, 15.56], [-0.92, 1.95, 15.87], [-2.77, 1.95, 17.69], [-0.92, 0.08, 18.0], [-0.92, 2.25, 18.22], [-0.92, 2.08, 19.89], [-2.77, 0.13, 20.48], [-2.74, 0.32, 22.14], [-2.74, 2.06, 22.33], [-0.9, 0.04, 22.69], [-2.73, 0.03, 24.38], [-0.94, 1.92, 24.9], [-0.93, 3.67, 25.02], [-1.05, 3.86, 26.76], [-10.14, 0.11, 6.85], [-10.14, 0.28, 8.51], [-10.14, 2.02, 8.72], [-8.3, 3.89, 9.05], [-10.14, 0.0, 10.89], [-8.3, 1.88, 11.19], [-8.3, 3.61, 11.41], [-8.3, 3.77, 13.08], [-10.14, 1.82, 13.67], [-10.14, 1.65, 15.34], [-10.14, 3.82, 15.56], [-8.3, 1.95, 15.87], [-10.14, 1.95, 17.69], [-8.3, 0.08, 18.0], [-8.3, 2.25, 18.22], [-8.3, 2.08, 19.89], [-10.14, 0.13, 20.48], [-10.13, 0.3, 22.15], [-10.1, 2.04, 22.36], [-8.29, 0.03, 22.82], [-10.19, 0.01, 24.48], [-8.26, 1.93, 24.99], [-8.31, 3.69, 25.05], [-9.02, 3.88, 26.77], [-4.63, 1.94, 41.18], [-2.22, 1.94, 40.89], [-6.28, 3.9, 40.36], [-8.07, 1.94, 40.22], [-3.91, 3.9, 39.99], [-9.49, 3.89, 40.13], [-10.84, 1.94, 39.8], [-1.53, 3.89, 39.71], [-5.96, 1.94, 38.96], [-3.38, 1.94, 38.71], [-7.88, 3.89, 38.31], [-1.08, 1.94, 37.72], [-10.65, 3.89, 37.77], [-5.14, 3.9, 37.74], [-9.16, 1.94, 37.74], [-2.39, 3.9, 37.18], [-6.89, 1.94, 36.71], [-4.31, 1.96, 36.44], [-8.68, 3.87, 35.75], [-10.54, 1.93, 35.69], [-6.35, 3.89, 35.42], [-0.83, 3.89, 35.42], [-2.18, 1.95, 35.14], [-4.03, 0.01, 35.08], [-8.49, 1.93, 34.3], [-5.84, 1.94, 34.13], [-10.32, 3.9, 33.63], [-3.58, 1.95, 33.14], [-2.08, 3.9, 33.05], [-7.59, 3.89, 33.08], [-0.56, 1.95, 33.03], [-4.86, 3.9, 32.53], [-9.34, 1.95, 32.03], [-6.76, 1.94, 31.84], [-0.07, 3.9, 31.07], [-1.89, 1.94, 30.93], [-8.8, 3.9, 30.79], [-3.24, 3.9, 30.71], [-4.62, 1.95, 30.56], [-6.47, 3.9, 30.41], [-10.85, 1.95, 29.65], [-8.28, 1.96, 29.47], [-1.58, 3.88, 28.77], [-6.08, 1.94, 28.62], [-4.53, 3.9, 28.49], [-9.93, -0.0, 28.59], [-3.01, 1.93, 28.73], [-7.36, 3.89, 27.81]], "largest_force_eV_per_A": 0.077}, "notes_on_the_results": {"warnings": ["The Fermi level has reached r²SCAN's own conduction band, whose carriers hold it back, so the barriers are less sure. The edges are read just behind the relaxed atoms."]}, "run_times": ["structure search with the learned potential PET-MAD and D3 (120 atoms): 356 s on 16 vCPUs (AMD EPYC).", "r²SCAN+rVV10 potentials and edges of a bulk crystal in our DFT code (16 atoms): 6 s on 16 vCPUs (AMD EPYC).", "HSE06 band edges of a bulk crystal in our DFT code (16 atoms): 13 s on 16 vCPUs (Intel Xeon).", "r²SCAN+rVV10 relaxation of a slab in our DFT code, 7 runs (48 to 120 atoms): 48 to 913 s each on 16 vCPUs (AMD EPYC, Intel Xeon).", "r²SCAN+rVV10 single point of a slab in our DFT code, 7 runs (48 to 120 atoms): 49 to 568 s each on 16 vCPUs (AMD EPYC)."]}